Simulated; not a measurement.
{"reaction": "Si(OCH3)3(CH2CH2CH3) + Si(OH)(CH3)(OSiH3)2 → Si(CH3)(OSiH3)2(OSi(OCH3)2(CH2CH2CH3)) + CH3OH", "site": "Si(OH)(CH3)(OSiH3)2 stands for a silanol beside a methyl. The surface is a low-k SiOCH.", "what": "Exchange. It breaks Si–O and H–O, and makes Si–O and H–O.", "about": "In area-selective deposition, unwanted growth often starts at a few sites or flaws of the surface that should stay bare. This is one first reaction at such a site, of a precursor, a fragment of one, an inhibitor, a co-reactant or a by-product. The second reactant is a small molecule that stands for one site of a surface, and its other groups only cap the bonds that would go on into the solid. It's free in the gas, so it lacks the solid's stiffness, crowding and neighbouring sites, and a cap that bends round and binds can set a value or a trend. Each molecule is taken as a monomer, though some dimerise, as many of Al's do. The entropies and rates are those of two free molecules, so they don't give a chance of sticking to a surface. The reaction was listed by rule, so the same pair may react faster in another way, and its molecules may never have been made. A complex may be held by a cap, and needn't be the lowest. Formulas show which atoms were joined at the start, and no multiple bonds.", "method": {"program": "PySCF 2.15.1, in Gaussian basis sets with density fitting. Elements beyond Kr have scalar-relativistic core potentials, and lighter ones no relativity.", "search": "The learned potential OrbMol-v2 searched each molecule's shapes, conformers and spins. It sought the path from random guesses with the bonds half made, and by drawing the free molecules together, and followed each saddle down on both sides. Isomers of one complex are taken to interconvert freely.", "structures": "The lowest few forms of each molecule and the lowest path's saddles were relaxed in ωB97X-D3(BJ), in def2-TZVP with def2-SVP on C and H. So were that path's intermediates, and the reactants' complex and the deepest one where the potential binds them by over 34 kJ/mol, in one whole spin. That functional also gave the harmonic vibrations (by finite differences), the dipoles, the Mayer bond orders and the Hirshfeld charges, whose free atoms are spherical, spin-restricted Hartree–Fock ones.", "energies": "Single points on those structures in def2-TZVPD, with no counterpoise correction. ωB97M-V is the main method, and each molecule has the spin that is lowest in it. Open shells are unrestricted, and so is a singlet saddle, pair's complex or molecule with a partly filled d shell, where ωB97X-D3(BJ) finds that lower. Those states were tested for stability only in that functional, from which the others start. The d⁰ molecules of Cr, Ru and Os were tested too, unless a doubt says otherwise, but are taken as open shells only where all four functionals prefer that by 8 kJ/mol or more, since exact exchange favours it. Other singlet molecules are restricted and untested. r²SCAN has no exact exchange, and usually puts barriers too low. Spin–orbit coupling is left out, but for the levels of free O, OH and halogen atoms, which are from separate first-order PBE0 runs in our DFT code.", "thermal_terms": "Ideal gases at 1 bar, of rigid rotors with unscaled harmonic vibrations, each in one conformer. The entropy of modes under about 100 cm⁻¹ is damped by Grimme's formula. All the methods share these terms.", "rates": "Transition-state theory from the free reactants over each saddle, with Eckart's tunnelling. That is in series with their meeting, as hard spheres 5 Å across, and with the products' parting, by detailed balance with such a meeting (or for a single product, with its falling apart at kT/h). They're forward rates, in the limit of high pressure, with any complex in a steady state. An error of 10 kJ/mol changes one eightfold at 300 °C. The shared entropies' error can be tenfold too, and isn't in the spread."}, "known_errors": ["Against measurements on small molecules, ωB97M-V missed three of our five marks. Its reaction enthalpies are off by 7 kJ/mol on average (8%) in 27 cases with no transition metal, which passed, and by 20 (24%) in 14 with one, which missed. Its 16 rates of abstraction are off threefold on average, which passed. Its 12 other rates are off twentyfold, and their changes between like cases by 106%, which missed. The worst are its only two of transition metals: Ti(NMe2)4 with NH3 is ten million times too slow, for no known reason, and Fe(CO)4 with H2, which changes spin, 20,000 times too fast. Its 20 activation energies are off by 7 kJ/mol (42%), which missed. In that order CCSD(T), which lacks that Ti case, is off by 6%, 16%, elevenfold, eightfold and 21%. Four more cases have no calculated rate. Nearly all the rates are of silanes and germanes, and none is of Mo, W, Ru, Rh or Ir, nor of an exchange between centres, a silylation, an addition to an oxo or a transfer of O.", "In 47 random cases with a rate, most of them small, a separate search from other random starts gave one over ten times higher in 1 (2%), by 300,000 times, and over ten times lower in 2.", "DFT refines only the potential's lowest saddle for a stage, unless that fails. ", "No site's model was checked against a measurement on a surface. So a small difference between two sites may be chance."], "molecules": {"Si(OCH3)3(CH2CH2CH3)": {"spin": "singlet", "reacting_bonds": ["Si–O 1.64 Å, order 1.21"], "charges_e": ["Si +0.51"], "dipole_D": 1.36, "symmetry_number": 1}, "Si(OH)(CH3)(OSiH3)2": {"spin": "singlet", "reacting_bonds": ["H–O 0.96 Å, order 0.93"], "dipole_D": 0.54, "symmetry_number": 1}, "Si(CH3)(OSiH3)2(OSi(OCH3)2(CH2CH2CH3))": {"spin": "singlet", "reacting_bonds": ["Si–O 1.63 Å, order 1.14"], "charges_e": ["Si +0.52"], "dipole_D": 1.49, "symmetry_number": 1}, "CH3OH": {"spin": "singlet", "reacting_bonds": ["H–O 0.96 Å, order 0.98"], "dipole_D": 1.78, "symmetry_number": 1}}, "reaction_enthalpy_at_298_K_kJ_mol": {"ωB97M-V": -40.5, "PW6B95-D3(BJ)": -45.5, "PBE0-D3(BJ)": -39.4, "r²SCAN-D4": -36.6, "range": "8.9 kJ/mol, 22% of their mean size", "signs": "agree"}, "of_which_zero_point_kJ_mol": 4.2, "reaction_entropy_at_298_K_J_mol_K": -59.2, "ωB97M-V_reaction_free_energy_at_1_bar_kJ_mol": {"100 °C": -18.7, "200 °C": -13.2, "300 °C": -7.7, "400 °C": -2.3}, "paths": [{"whole_spin": "singlet", "tries": 224, "path": "The lowest found. A lower one may exist.", "stages": [{"saddle_between": "the reactants' complex and the products' complex, by descents on the potential, whose saddle is like this one", "imaginary_mode_cm-1": "859i", "enthalpy_over_the_free_reactants_at_298_K_kJ_mol": {"ωB97M-V": 48.1, "PW6B95-D3(BJ)": 45.2, "PBE0-D3(BJ)": 48.1, "r²SCAN-D4": 45.8, "range": "2.9 kJ/mol, 6% of their mean size", "signs": "agree"}, "of_which_zero_point_kJ_mol": 2.9, "entropy_at_298_K_J_mol_K": -256.1, "parting": ["Si–O 1.82 Å, order 0.78", "H–O 1.26 Å, order 0.36"], "forming": ["Si–O 1.95 Å, order 0.66", "H–O 1.15 Å, order 0.54"], "charge_on_the_first_reactants_atoms_e": 0.11, "structure_Å": "C 0.00 0.00 0.00; H 0.86 -0.38 0.57; H 0.39 0.68 -0.78; H -0.62 0.60 0.69; C -0.80 -1.14 -0.63; H -1.67 -0.73 -1.17; H -1.21 -1.78 0.17; C 0.04 -1.99 -1.60; H 0.43 -1.34 -2.40; H 0.92 -2.41 -1.08; Si -0.90 -3.37 -2.43; O -0.51 -4.72 -1.49; C -0.56 -4.70 -0.08; H 0.19 -4.01 0.35; H -1.55 -4.39 0.30; H -0.35 -5.71 0.30; O -2.67 -3.48 -2.00; C -3.43 -4.69 -1.97; H -2.84 -5.46 -1.47; H -4.36 -4.50 -1.41; H -3.66 -5.01 -2.99; O -0.39 -4.00 -3.88; C 0.43 -5.16 -3.99; H 0.75 -5.24 -5.04; H 1.31 -5.10 -3.34; H -0.14 -6.07 -3.71; C -2.52 0.09 -5.23; H -3.61 -0.06 -5.11; H -2.20 0.85 -4.51; H -2.34 0.49 -6.25; Si -1.60 -1.48 -4.97; O -1.90 -2.07 -3.48; H -2.77 -2.70 -2.84; O 0.00 -1.19 -5.11; Si 1.37 -2.01 -5.46; H 2.05 -2.47 -4.22; H 1.10 -3.17 -6.34; H 2.29 -1.08 -6.17; O -2.06 -2.55 -6.12; Si -2.30 -4.16 -6.33; H -1.03 -4.88 -6.62; H -3.21 -4.32 -7.49; H -2.95 -4.76 -5.14"}], "lowest_complexes_found": [{"what": "the reactants' complex", "enthalpy_over_the_free_reactants_at_298_K_kJ_mol": {"ωB97M-V": -49.5, "PW6B95-D3(BJ)": -50.7, "PBE0-D3(BJ)": -47.8, "r²SCAN-D4": -48.0, "range": "2.9 kJ/mol, 6% of their mean size", "signs": "agree"}, "entropy_at_298_K_J_mol_K": -216.1, "parting": ["Si–O 1.65 Å, order 1.07", "H–O 0.97 Å, order 0.89"], "forming": ["Si–O 3.77 Å, order 0.00", "H–O 1.82 Å, order 0.04"], "charge_on_the_first_reactants_atoms_e": 0.17}]}], "rates": {"°C": [100, 200, 300, 400], "log10_rate_constant_cm3_per_molecule_and_s": {"ωB97M-V": [-26.2, -24.6, -23.5, -22.7], "PW6B95-D3(BJ)": [-25.8, -24.3, -23.2, -22.5], "PBE0-D3(BJ)": [-26.2, -24.6, -23.5, -22.7], "r²SCAN-D4": [-25.9, -24.4, -23.3, -22.5], "range": [0.4, 0.3, 0.3, 0.2]}, "ωB97M-V_log10_chance_per_collision": [-16.6, -15.1, -14.0, -13.2], "ωB97M-V_limited_at_300_°C_by": "a saddle", "ωB97M-V_tunnelling_factor_at_the_highest_saddle": [1.7, 1.4, 1.2, 1.2]}, "run_times": ["search over shapes, conformers and spins, with the learned potential OrbMol-v2, 2 runs (26 to 37 atoms): 118 to 253 s each on 16 vCPUs (AMD EPYC).", "ωB97X-D3(BJ) relaxations and vibrations, and single points in four functionals, in PySCF, 2 runs (17 to 26 atoms): 1,464 to 1,726 s each on 8 vCPUs (AMD EPYC).", "search over shapes, conformers and spins, with the learned potential OrbMol-v2, 2 runs (6 to 17 atoms): 12 to 109 s each on 4 vCPUs (AMD EPYC).", "ωB97X-D3(BJ) relaxations and vibrations, and single points in four functionals, in PySCF (37 atoms): 5,315 s on 32 vCPUs (AMD EPYC).", "ωB97X-D3(BJ) relaxations and vibrations, and single points in four functionals, in PySCF (6 atoms): 31 s on 4 vCPUs (AMD EPYC).", "search for a reaction's path, with the learned potential OrbMol-v2 (43 atoms): 1,997 s on 16 vCPUs (AMD EPYC).", "ωB97X-D3(BJ) saddle search and vibrations, and single points in four functionals, in PySCF (43 atoms): 8,127 s on 32 vCPUs (AMD EPYC).", "ωB97X-D3(BJ) relaxation of a complex, its vibrations, and single points in four functionals, in PySCF (43 atoms): 16,321 s on 32 vCPUs (Intel Xeon).", "search for a reaction's path, with the learned potential OrbMol-v2 (43 atoms): 2,633 s on 32 vCPUs (AMD EPYC)."]}